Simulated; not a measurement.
{"material": "amorphous Si₅₅Mg₂₅Ta₁₁Ti₉ oxide", "family": "silicate, aluminate and oxynitride glasses", "design": {"Al": 0, "Mg": 25, "Sr": 0, "La": 0, "Y": 0, "Sc": 0, "Ta": 11, "Ti": 9, "nitrogen": 0}, "nominal_atomic_percent": {"Si": 19.61, "Mg": 8.91, "Ta": 3.92, "Ti": 3.21, "O": 64.35}, "method": "One small cell of this glass, which a learned potential quenched from the melt. r²SCAN in the DFT code relaxed the atoms without spin, in a cell whose volume the potential had set, and HSE06 was run on the result. A gap lies between a cell's highest filled and lowest empty levels at Γ, so tail and defect states count. The formation energy is from the elements' crystals and O₂ and N₂ molecules, with no correction. The quench is many orders of magnitude faster than any real melt's, and the glass has no hydrogen or pores, so a deposited film may be denser or lighter. This composition may crystallise or unmix when it is really melted.", "check_against_measurements": "None of these values has been checked against measurements.", "atoms_in_the_cell": {"Mg": 7, "O": 51, "Si": 15, "Ta": 4, "Ti": 2}, "shows_crystalline_order": false, "formation_energy_ev_per_atom": -2.939, "r2scan_gap_ev": 3.285, "hse06_gap_ev": 4.621, "relaxation": {"converged": true, "steps": 9, "energy_change_ev": -0.185, "largest_force_left_ev_per_angstrom": 0.048}, "structure_from_the_learned_potential": {"cubic_cell_side_angstrom": 10.346, "positions_angstrom": {"Mg": [[7.499, 8.777, 2.396], [2.442, 7.553, 4.011], [9.616, 9.499, 0.01], [4.051, 5.396, 6.705], [5.473, 6.499, 4.132], [7.228, 4.117, 5.645], [8.885, 1.477, 1.609]], "O": [[9.899, 7.749, 9.782], [8.684, 5.112, 2.66], [6.483, 4.824, 1.257], [2.807, 1.263, 5.451], [10.134, 2.862, 2.152], [4.319, 7.168, 7.253], [8.576, 4.038, 6.987], [3.246, 9.697, 7.501], [9.728, 0.026, 4.507], [2.505, 4.544, 1.342], [1.503, 9.199, 3.598], [7.944, 6.556, 7.608], [6.401, 7.525, 5.588], [6.388, 4.782, 3.935], [3.258, 7.064, 1.983], [3.57, 5.881, 4.694], [1.277, 10.158, 9.266], [1.02, 6.091, 4.722], [1.472, 7.791, 7.941], [6.124, 9.059, 8.079], [0.794, 6.386, 2.211], [0.645, 9.958, 6.754], [8.453, 0.556, 6.715], [7.335, 0.309, 2.823], [7.605, 8.773, 0.378], [8.158, 4.749, 9.529], [1.957, 3.764, 3.774], [4.787, 8.387, 0.176], [6.395, 1.799, 7.616], [9.568, 1.164, 9.984], [5.79, 7.684, 2.559], [5.979, 6.175, 9.502], [7.07, 2.05, 5.02], [1.87, 6.451, 10.08], [3.777, 8.896, 4.874], [9.914, 10.109, 1.863], [3.934, 9.582, 2.295], [9.301, 8.077, 3.26], [8.568, 6.118, 5.059], [1.659, 2.175, 0.19], [7.256, 2.747, 2.545], [2.422, 4.232, 6.281], [0.016, 5.593, 8.329], [4.968, 1.383, 3.568], [2.313, 1.36, 2.718], [5.905, 10.268, 5.831], [3.859, 2.509, 7.906], [8.92, 8.455, 6.141], [5.553, 4.18, 6.805], [5.742, 3.564, 9.424], [1.047, 2.067, 7.987]], "Si": [[4.465, 8.183, 1.755], [5.4, 3.02, 7.939], [8.805, 5.168, 8.064], [2.194, 4.945, 4.807], [1.69, 9.386, 7.865], [7.223, 4.404, 2.614], [2.074, 6.093, 1.277], [10.292, 9.455, 3.271], [7.923, 7.197, 6.086], [0.671, 6.901, 9.064], [6.954, 1.018, 6.338], [9.548, 9.923, 6.053], [6.58, 1.548, 3.489], [6.62, 4.774, 10.012], [0.739, 1.397, 9.46]], "Ta": [[3.385, 0.296, 3.825], [6.352, 8.019, 9.571], [1.572, 2.947, 1.99], [4.742, 8.821, 6.616]], "Ti": [[9.781, 6.27, 3.549], [2.414, 2.393, 6.838]]}}, "structure_relaxed_by_dft": {"cubic_cell_side_angstrom": 10.346, "positions_angstrom": {"Mg": [[7.463, 8.76, 2.449], [2.419, 7.569, 4.153], [9.591, 9.487, 0.002], [4.048, 5.394, 6.697], [5.465, 6.457, 4.145], [7.285, 4.133, 5.631], [8.913, 1.457, 1.609]], "O": [[9.809, 7.781, 9.637], [8.705, 5.073, 2.666], [6.529, 4.811, 1.238], [2.814, 1.294, 5.473], [10.183, 2.844, 2.1], [4.263, 7.181, 7.229], [8.657, 4.003, 6.938], [3.245, 9.713, 7.499], [9.69, 0.019, 4.485], [2.416, 4.573, 1.274], [1.475, 9.153, 3.623], [7.983, 6.489, 7.561], [6.357, 7.493, 5.624], [6.389, 4.754, 3.919], [3.202, 7.057, 2.032], [3.553, 5.89, 4.715], [1.243, 10.115, 9.239], [1.014, 6.092, 4.734], [1.475, 7.778, 7.896], [6.103, 9.056, 8.133], [0.72, 6.394, 2.198], [0.665, 9.921, 6.697], [8.507, 0.587, 6.748], [7.328, 0.294, 2.825], [7.571, 8.821, 0.44], [8.21, 4.707, 9.485], [1.937, 3.79, 3.736], [4.701, 8.386, 0.219], [6.436, 1.847, 7.603], [9.58, 1.154, 9.992], [5.748, 7.65, 2.581], [6.099, 6.239, 9.519], [7.11, 2.049, 5.025], [1.817, 6.578, 10.098], [3.78, 8.914, 4.918], [9.913, 10.089, 1.859], [3.944, 9.569, 2.373], [9.26, 8.072, 3.273], [8.518, 6.122, 5.022], [1.682, 2.108, 0.191], [7.293, 2.724, 2.542], [2.413, 4.241, 6.28], [0.06, 5.57, 8.316], [4.99, 1.407, 3.603], [2.295, 1.333, 2.759], [5.974, 10.245, 5.858], [3.895, 2.562, 7.88], [8.871, 8.467, 6.133], [5.595, 4.231, 6.784], [5.755, 3.624, 9.394], [1.071, 2.047, 7.987]], "Si": [[4.41, 8.159, 1.805], [5.445, 3.071, 7.906], [8.861, 5.127, 8.02], [2.178, 4.934, 4.794], [1.685, 9.37, 7.841], [7.241, 4.379, 2.61], [2.008, 6.129, 1.274], [10.279, 9.438, 3.27], [7.9, 7.184, 6.089], [0.629, 6.926, 9.019], [7.004, 1.019, 6.35], [9.543, 9.921, 6.035], [6.615, 1.538, 3.509], [6.689, 4.801, 9.985], [0.746, 1.36, 9.452]], "Ta": [[3.408, 0.344, 3.849], [6.303, 8.087, 9.664], [1.604, 2.931, 1.941], [4.739, 8.821, 6.633]], "Ti": [[9.763, 6.264, 3.556], [2.436, 2.414, 6.853]]}}, "run_times": ["a learned potential's quench at 7 K/ps in LAMMPS, 4 melts to a run, 4 runs (399 to 401 atoms): 4,118 to 4,153 s each on 4 vCPUs (AMD EPYC).", "a learned potential's quench of 6 small cells in LAMMPS (82 atoms): 188 s on 4 vCPUs (AMD EPYC).", "r²SCAN relaxation, 6 runs (78 to 82 atoms): 40 to 321 s each on 16 vCPUs (AMD EPYC, Intel Xeon).", "r²SCAN single point, 6 runs (78 to 82 atoms): 5 to 63 s each on 16 vCPUs (AMD EPYC, Intel Xeon).", "HSE06 single point, 6 runs (78 to 82 atoms): 12 to 20 s each on 16 vCPUs (AMD EPYC)."]}